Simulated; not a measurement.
{"material": "Fm-3m Ni(111) on P6₃/mmc Li₃As(0001)", "family": "metals on semiconductors and insulators", "design": {"substrate": "Li3As", "film": "Ni", "fit": 1}, "method": "One abrupt interface between two stoichiometric slabs in vacuum, at 0 K, with the film strained to the substrate. Indices are on the axes of each space group's standard setting. Each crystal was relaxed beforehand in r²SCAN+rVV10 in VASP. The learned potential PET-MAD ranked its faces and endings, and with D3 chose the arrangement, and but for magnetic metals and some other magnets set the film's thinning and inner displacements and each slab's far face, which DFT holds as they are. r²SCAN+rVV10 in our DFT code (PAW, 480 eV, dipole correction) relaxed up to 6 Å on each side of the interface, and the same atoms of each slab alone, for up to three pairs of endings. The values are those of the pair with the highest work of separation less the cost of its two cuts, which is the potential's less what the bare slabs gain in DFT. Band edges are those of the unstrained bulk crystals in HSE06, plus any spin–orbit shift from r²SCAN in VASP, lined up by the atoms' potentials in each slab's middle, and followed to the interface along any field there.", "check_against_measurements": {"summary": "The barriers were compared with published measurements on 249 pairs, whatever face was measured and with a pair's two barriers related by its measured gap, and were 0.45 eV off for electrons and 0.53 for holes (root mean square), with the largest misses on wide gaps. Their differences between two substrates under one metal beat predicting none, though for electrons only narrowly without the gaps of over 5 eV, but those between two metals on one substrate didn't: they were 0.44 eV off against 0.38, though 70% of those measured at 0.2 eV or more had the right sign. The works were compared with those of 62 pairs, mostly from liquid drops on ceramics or glass and then raised by 28% (the median by which the solid metals' calculated surface energies exceed their liquids' measured surface tensions), and were 0.76 J/m² too high on average, most of all on nitrides, SiC and diamond, and their differences were worse than predicting none (1.04 against 0.54 J/m²). The dipole is unchecked. Where two metals' barriers were calculated to differ by 0.65 eV or more, the measured difference was typically a third of that, so a ranking of metals is the calculation's, and may not hold in real contacts. The 25 electron barriers that were calculated at 0.6 eV or less, with 1.5 eV or more for holes, were 0.5 eV too low on average. About a fifth of the library was added after this comparison: most of its magnets, ordered alloys and semimetals, every crystal of over 24 atoms, and those with Pr, Nd or a noble gas. Eleven electron barriers with those metals, seven of them Cr's, were then 0.77 eV off, or 0.43 without Cr on BN, which was 2.2 eV too low. Three more were stopped unfinished.", "properties": {"electron barrier": {"bar": "missed, with an error in a change of substrate of 0.63 eV, against a bar of 0.40 and 1.31 for predicting no change", "least_change_taken_as_resolved": "0.65 eV"}, "hole barrier": {"bar": "missed, with an error in a change of substrate of 0.80 eV, against a bar of 0.40 and 1.71 for predicting no change", "least_change_taken_as_resolved": "0.8 eV"}}, "failed": {"a barrier's change between two metals on one substrate": "an error of 0.44 eV, against a bar of 0.40 and 0.38 for predicting no change", "work of separation": "an error in a change of 1.04 J/m², against a bar of 0.45 and 0.54 for predicting no change"}}, "known_limit": "Against measurements of liquid metals on crystals with a gap, this method's works of separation did worse than predicting no change. They are those of ideal, clean faces, and can be many times the measured ones, above all on diamond, SiC and nitrides.", "warnings": ["Nothing tests how far the two crystals would react in time, or whether this interface could be grown. Other faces, endings or oxygen contents can give very different values."], "caution": "Some of these results are doubtful; see the notes after them.", "substrate": {"formula": "Li3As", "space_group": "P6_3/mmc", "lattice_lengths_A": [4.345, 4.345, 7.748], "face": "(0001)", "cells_in_the_ending": 1, "outer_planes_before_relaxing": "Li, LiAs at 1.3 Å, Li at 2.6 Å", "on_the_relaxed_bare_face": "each element's outermost atom lies at a depth of 0.0 Å for Li and 1.1 Å for As", "hse06_gap_eV": 1.08, "r2scan_rvv10_gap_without_spin_orbit_coupling_eV": 0.99, "spin_orbit_coupling_included": true, "bare_ionisation_energy_eV": 3.24, "bare_electron_affinity_eV": 2.16}, "film": {"formula": "Ni", "space_group": "Fm-3m", "lattice_lengths_A": [3.469, 3.469, 3.469], "face": "(111)", "cells_in_the_ending": 1, "outer_planes_before_relaxing": "Ni, Ni at 2.0 Å", "note": "The lattice lengths are the unstrained crystal's, and the bare levels the strained film's.", "bare_work_function_eV": 4.87}, "fit": "3 cells of Ni(111) on 1 of Li₃As(0001), with [11-2] along [11-20], in 16.3 Å² and 42 atoms; the film is strained by +2.3% and +2.3% in the plane and −2.5% along its normal", "values": {"electron_barrier_eV": -0.33, "hole_barrier_eV": 1.42, "work_of_separation_J_per_m2": 1.25, "shortest_distance_across_A": 2.34, "interface_dipole_eV": 3.04}, "standard_errors": {"electron_barrier_eV": 0.33, "hole_barrier_eV": 0.33, "interface_dipole_eV": 0.33}, "definitions": {"electron_barrier_eV": "The substrate's conduction edge less the Fermi level.", "hole_barrier_eV": "The Fermi level less the substrate's valence edge.", "work_of_separation_J_per_m2": "The energy to part the interface into two relaxed slabs, with the film still strained.", "shortest_distance_across_A": "The shortest distance between an atom of the substrate and one of the film.", "interface_dipole_eV": "How far joining raises the film's levels against the substrate's, from where a common vacuum level puts them.", "standard_errors": "Rough allowances for tied endings, a field in a slab, charge in r²SCAN's bands or a semimetal's gap on the k-mesh. They aren't statistical, and leave out the method's own error."}, "search": ["the learned potential PET-MAD, with D3's dispersion, relaxed 32 placings, and has a work of separation of 1.78 J/m² for this one", "Li₃As ends, before relaxing and in one cell of its face, in Li, LiAs at 1.3 Å, Li at 2.6 Å", "in the search, ferromagnetic Ni kept its bulk's structure throughout"], "other_endings": [], "bonding": "shortest distance across 2.34 Å (Ni–Li, the film's atom first); contacts within 1.17 times their covalent radii and 0.7 Å of both atoms' shortest: Ni–Li 36.7 per nm² at 2.34–2.69 Å, Ni–As 12.2 per nm² at 2.82–2.83 Å", "structure": {"cell_A": [[4.345, 0.0, 0.0], [-2.172, 3.763, 0.0], [0.0, 0.0, 46.08]], "symbols": "Li Li As Li Li Li As Li Li Li As Li Li Li As Li Li Li As Li Li Li As Li Ni Ni Ni Ni Ni Ni Ni Ni Ni Ni Ni Ni Ni Ni Ni Ni Ni Ni", "substrate_atoms": 24, "positions_from_the_learned_potential_A": [[2.17, 1.25, 6.64], [2.17, 3.76, 7.9], [0.0, 2.51, 7.78], [2.17, 1.25, 9.13], [-0.0, 2.51, 10.39], [0.0, 0.0, 11.67], [2.17, 1.25, 11.67], [-0.0, 2.51, 12.95], [2.17, 1.25, 14.26], [0.0, 0.0, 15.54], [-0.0, 2.51, 15.54], [2.17, 1.25, 16.83], [-0.0, 2.51, 18.13], [0.0, 0.0, 19.42], [2.17, 1.25, 19.42], [-0.0, 2.51, 20.7], [2.17, 1.25, 22.01], [0.0, 0.0, 23.29], [-0.0, 2.51, 23.29], [2.18, 1.25, 24.58], [0.0, 2.5, 25.71], [4.33, 0.02, 27.52], [2.16, 1.28, 27.41], [-0.02, 2.54, 27.9], [3.6, 1.29, 39.44], [4.32, 0.04, 37.49], [0.7, 1.29, 35.54], [3.6, 1.29, 33.58], [4.32, 0.04, 31.63], [0.7, 1.29, 29.68], [1.42, 2.55, 39.44], [2.15, 1.29, 37.49], [2.87, 2.55, 35.54], [1.42, 2.55, 33.58], [2.15, 1.29, 31.63], [2.87, 2.55, 29.68], [1.42, 0.04, 39.44], [-0.03, 2.55, 37.49], [2.87, 0.04, 35.54], [1.42, 0.04, 33.58], [-0.03, 2.55, 31.63], [2.87, 0.04, 29.68]], "relaxed_positions_A": [[2.17, 1.25, 6.64], [2.17, 3.76, 7.9], [0.0, 2.51, 7.78], [2.17, 1.25, 9.13], [-0.0, 2.51, 10.39], [0.0, 0.0, 11.67], [2.17, 1.25, 11.67], [0.0, 2.51, 12.95], [2.17, 1.25, 14.26], [0.0, 0.0, 15.54], [0.0, 2.51, 15.54], [2.17, 1.25, 16.83], [0.0, 2.51, 18.13], [0.0, 0.0, 19.42], [2.17, 1.25, 19.42], [0.0, 2.51, 20.7], [2.17, 1.25, 22.01], [0.0, 0.0, 23.29], [0.0, 2.51, 23.29], [2.17, 1.26, 24.59], [0.0, 2.51, 25.73], [4.33, 0.03, 27.47], [2.16, 1.28, 27.26], [-0.02, 2.54, 27.95], [3.6, 1.3, 39.54], [4.33, 0.05, 37.58], [0.7, 1.3, 35.63], [3.6, 1.3, 33.65], [4.32, 0.03, 31.67], [0.75, 1.23, 29.73], [1.43, 2.55, 39.54], [2.15, 1.3, 37.58], [2.88, 2.55, 35.63], [1.42, 2.55, 33.65], [2.15, 1.29, 31.73], [2.8, 2.51, 29.72], [1.43, 0.05, 39.54], [-0.02, 2.55, 37.58], [2.88, 0.05, 35.63], [1.42, 0.03, 33.65], [-0.03, 2.54, 31.64], [2.89, 0.11, 29.73]], "largest_force_eV_per_A": 0.039}, "notes_on_the_results": {"warnings": ["The Fermi level has reached r²SCAN's own conduction band, whose carriers hold it back, so the barriers are less sure. The edges are read just behind the relaxed atoms.", "A negative barrier's size isn't reliable, since the edges were corrected after the charge had settled, and the k-mesh misses the band's extremum. It means that there is little or no barrier, and that the other is about the gap."]}, "run_times": ["structure search with the learned potential PET-MAD and D3 (42 atoms): 81 s on 16 vCPUs (Intel Xeon).", "r²SCAN+rVV10 potentials and edges of a bulk crystal in our DFT code (8 atoms): 4 s on 16 vCPUs (AMD EPYC).", "HSE06 band edges of a bulk crystal in our DFT code (8 atoms): 6 s on 16 vCPUs (AMD EPYC).", "r²SCAN+rVV10 relaxation of a slab in our DFT code, 3 runs (18 to 42 atoms): 25 to 384 s each on 16 vCPUs (AMD EPYC, Intel Xeon).", "r²SCAN+rVV10 single point of a slab in our DFT code, 3 runs (18 to 42 atoms): 31 to 345 s each on 16 vCPUs (AMD EPYC)."]}